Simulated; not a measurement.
{"reaction": "Ru(dmbd)(CO)2 + HF → RuH(dmbd)F(CO)2", "what": "Oxidative addition in the gas: the metal inserts into the F–H bond of HF.", "abbreviations": {"dmbd": "2,3-dimethylbutadiene, C6H10"}, "about": "One reaction of two uncharged molecules in the gas. The first is a precursor for atomic layer or chemical vapour deposition, a fragment of one or the product of its earlier exchanges, and the other a co-reactant, etchant, by-product or radical that it may meet. Such reactions run where doses overlap, and are only analogues of those on a surface. The reaction was listed by rule, so the same pair may react faster in another way, and its molecules may never have been made. Each is taken as a monomer, though some, such as BH3 and many of Al's, dimerise. Formulas show which atoms are joined, and no multiple bonds.", "method": {"program": "PySCF 2.15.1, in Gaussian basis sets with density fitting. Elements beyond Kr have scalar-relativistic core potentials, and lighter ones no relativity.", "search": "The learned potential OrbMol-v2 searched each molecule's shapes, conformers and spins. It sought the path from random guesses with the bonds half made, and by drawing the free molecules together, and followed each saddle down on both sides. Isomers of one complex are taken to interconvert freely.", "structures": "The lowest few forms of each molecule and the lowest path's saddles were relaxed in ωB97X-D3(BJ), in def2-TZVP with def2-SVP on C and H. So were that path's intermediates, and the reactants' complex and the deepest one where the potential binds them by over 34 kJ/mol, in one whole spin. That functional also gave the harmonic vibrations (by finite differences), the dipoles, the Mayer bond orders and the Hirshfeld charges, whose free atoms are spherical, spin-restricted Hartree–Fock ones.", "energies": "Single points on those structures in def2-TZVPD, with no counterpoise correction. ωB97M-V is the main method, and each molecule has the spin that is lowest in it. Open shells are unrestricted, and so is a singlet saddle, pair's complex or molecule with a partly filled d shell, where ωB97X-D3(BJ) finds that lower. Those states were tested for stability only in that functional, from which the others start. The d⁰ molecules of Cr, Ru and Os were tested too, unless a doubt says otherwise, but are taken as open shells only where all four functionals prefer that by 8 kJ/mol or more, since exact exchange favours it. Other singlet molecules are restricted and untested. r²SCAN has no exact exchange, and usually puts barriers too low. Spin–orbit coupling is left out, but for the levels of free O, OH and halogen atoms, which are from separate first-order PBE0 runs in our DFT code.", "thermal_terms": "Ideal gases at 1 bar, of rigid rotors with unscaled harmonic vibrations, each in one conformer. The entropy of modes under about 100 cm⁻¹ is damped by Grimme's formula. All the methods share these terms.", "rates": "Transition-state theory from the free reactants over each saddle, with Eckart's tunnelling. That is in series with their meeting, as hard spheres 5 Å across, and with the products' parting, by detailed balance with such a meeting (or for a single product, with its falling apart at kT/h). They're forward rates, in the limit of high pressure, with any complex in a steady state. An error of 10 kJ/mol changes one eightfold at 300 °C. The shared entropies' error can be tenfold too, and isn't in the spread."}, "known_errors": ["Against measurements on small molecules, ωB97M-V missed three of our five marks. Its reaction enthalpies are off by 7 kJ/mol on average (8%) in 27 cases with no transition metal, which passed, and by 20 (24%) in 14 with one, which missed. Its 16 rates of abstraction are off threefold on average, which passed. Its 12 other rates are off twentyfold, and their changes between like cases by 106%, which missed. The worst are its only two of transition metals: Ti(NMe2)4 with NH3 is ten million times too slow, for no known reason, and Fe(CO)4 with H2, which changes spin, 20,000 times too fast. Its 20 activation energies are off by 7 kJ/mol (42%), which missed. In that order CCSD(T), which lacks that Ti case, is off by 6%, 16%, elevenfold, eightfold and 21%. Four more cases have no calculated rate. Nearly all the rates are of silanes and germanes, and none is of Mo, W, Ru, Rh or Ir, nor of an exchange between centres, a silylation, an addition to an oxo or a transfer of O.", "In 47 random cases with a rate, most of them small, a separate search from other random starts gave one over ten times higher in 1 (2%), by 300,000 times, and over ten times lower in 2.", "DFT refines only the potential's lowest saddle for a stage, unless that fails. "], "molecules": {"Ru(dmbd)(CO)2": {"spin": "singlet", "charges_e": ["Ru +0.30"], "dipole_D": 3.22, "symmetry_number": 1}, "HF": {"spin": "singlet", "reacting_bonds": ["F–H 0.93 Å, order 0.97"], "charges_e": ["F -0.22"], "dipole_D": 1.9, "symmetry_number": 1}, "RuH(dmbd)F(CO)2": {"spin": "singlet", "reacting_bonds": ["Ru–F 2.05 Å, order 0.53", "Ru–H 1.57 Å, order 0.89"], "charges_e": ["Ru +0.32"], "dipole_D": 5.73, "symmetry_number": 1}}, "the_parted_bond_in_the_product": "F–H 2.48 Å, order 0.00", "reaction_enthalpy_at_298_K_kJ_mol": {"ωB97M-V": -40.4, "PW6B95-D3(BJ)": -31.0, "PBE0-D3(BJ)": -20.2, "r²SCAN-D4": -47.8, "range": "27.6 kJ/mol, 79% of their mean size", "signs": "agree"}, "of_which_zero_point_kJ_mol": 5.8, "reaction_entropy_at_298_K_J_mol_K": -146.0, "ωB97M-V_reaction_free_energy_at_1_bar_kJ_mol": {"100 °C": 13.9, "200 °C": 28.2, "300 °C": 42.3, "400 °C": 56.3}, "paths": [{"whole_spin": "singlet", "tries": 176, "path": "The lowest found. A lower one may exist.", "stages": [{"saddle_between": "the reactants' complex and the product, by descents on the potential, whose saddle is like this one", "imaginary_mode_cm-1": "1077i", "enthalpy_over_the_free_reactants_at_298_K_kJ_mol": {"ωB97M-V": 69.3, "PW6B95-D3(BJ)": 81.3, "PBE0-D3(BJ)": 79.7, "r²SCAN-D4": 59.4, "range": "21.9 kJ/mol, 30% of their mean size", "signs": "agree"}, "of_which_zero_point_kJ_mol": -2.0, "entropy_at_298_K_J_mol_K": -145.4, "parting": ["F–H 1.43 Å, order 0.24"], "forming": ["Ru–F 2.15 Å, order 0.45", "Ru–H 1.60 Å, order 0.60"], "charge_on_the_first_reactants_atoms_e": 0.27, "structure_Å": "Ru 0.00 0.00 0.00; C -1.67 -1.38 0.31; H -1.52 -2.24 -0.34; H -2.68 -0.97 0.31; C -0.92 -1.24 1.52; C -1.58 -0.70 2.76; H -2.04 -1.53 3.32; H -0.87 -0.18 3.42; H -2.37 0.01 2.48; C 0.49 -1.51 1.42; C 0.96 -1.89 0.11; H 0.42 -2.64 -0.47; H 2.05 -1.96 -0.01; C 1.44 -1.36 2.58; H 1.48 -2.30 3.16; H 1.16 -0.55 3.26; H 2.46 -1.16 2.21; C -0.27 0.01 -1.99; O -0.41 0.01 -3.11; C 1.65 0.95 -0.02; O 2.68 1.46 -0.01; F -1.22 1.71 0.44; H -0.18 1.07 1.17"}], "lowest_complexes_found": [{"what": "the reactants' complex", "enthalpy_over_the_free_reactants_at_298_K_kJ_mol": {"ωB97M-V": -28.0, "PW6B95-D3(BJ)": -22.4, "PBE0-D3(BJ)": -22.5, "r²SCAN-D4": -29.7, "range": "7.3 kJ/mol, 28% of their mean size", "signs": "agree"}, "entropy_at_298_K_J_mol_K": -126.7, "parting": ["F–H 0.95 Å, order 0.88"], "forming": ["Ru–F 2.51 Å, order 0.15", "Ru–H 2.36 Å, order 0.04"], "charge_on_the_first_reactants_atoms_e": -0.03}]}], "rates": {"°C": [100, 200, 300, 400], "log10_rate_constant_cm3_per_molecule_and_s": {"ωB97M-V": [-23.3, -21.3, -19.8, -18.8], "PW6B95-D3(BJ)": [-25.0, -22.6, -20.9, -19.7], "PBE0-D3(BJ)": [-24.8, -22.4, -20.8, -19.6], "r²SCAN-D4": [-22.0, -20.2, -18.9, -18.0], "range": [3.0, 2.4, 2.0, 1.7]}, "ωB97M-V_log10_chance_per_collision": [-14.1, -12.0, -10.6, -9.6], "ωB97M-V_limited_at_300_°C_by": "a saddle", "ωB97M-V_tunnelling_factor_at_the_highest_saddle": [2.3, 1.6, 1.4, 1.3]}, "doubts": ["A single product has to lose its energy in collisions, so at a reactor's low pressure the rate can be far lower, or the product may fall apart in another way.", "Some of these results are doubtful; see the notes after them."], "notes_on_the_results": {"doubts": ["On the potential the singlet saddle's descent towards the products stops in a strained form, about 54 kJ/mol over them. The way between the two wasn't sought, so the barrier may be higher."]}, "run_times": ["search over shapes, conformers and spins, with the learned potential OrbMol-v2, 3 runs (2 to 23 atoms): 12 to 170 s each on 4 vCPUs (AMD EPYC).", "ωB97X-D3(BJ) relaxations and vibrations, and single points in four functionals, in PySCF (21 atoms): 2,797 s on 8 vCPUs (AMD EPYC).", "ωB97X-D3(BJ) relaxations and vibrations, and single points in four functionals, in PySCF (2 atoms): 10 s on 4 vCPUs (AMD EPYC).", "ωB97X-D3(BJ) relaxations and vibrations, and single points in four functionals, in PySCF (23 atoms): 2,742 s on 16 vCPUs (AMD EPYC).", "search for a reaction's path, with the learned potential OrbMol-v2, 2 runs (23 atoms): 1,207 to 1,409 s each on 16 vCPUs (AMD EPYC).", "ωB97X-D3(BJ) saddle search and vibrations, and single points in four functionals, in PySCF (23 atoms): 2,699 s on 16 vCPUs (AMD EPYC).", "ωB97X-D3(BJ) relaxation of a complex, its vibrations, and single points in four functionals, in PySCF (23 atoms): 3,203 s on 16 vCPUs (AMD EPYC)."]}